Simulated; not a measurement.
{"formula": "Y5Pd2Ga4", "space_group": "Pbam", "property": "plasma frequency and Fermi velocity", "method": {"name": "r²SCAN", "program": "The DFT code and BoltzTraP2 26.3.1", "known_error": "In our tests on 28 metals, its plasma frequencies missed the measured ones by 13% in the median and were mostly too high, most of all in the magnets Fe and FeSn, at 1.7 and 2.6 times the measured."}, "notes": ["BoltzTraP2 interpolated the bands from 567 irreducible k-points. The sums over the Fermi surface are at 300 K, without spin–orbit coupling. The plasma frequency is Drude's, unscreened. All electrons are taken to have one mean free path λ, which isn't calculated. Correlations that make electrons heavier are left out."], "values": {"plasma_frequency_eV": 2.79, "rms_fermi_velocity_1e5_m_per_s": 3.4, "resistivity_times_mean_free_path_1e-16_ohm_m2": 23.5, "lowest_plasma_frequency_eV": 1.69, "highest_plasma_frequency_eV": 3.84, "resistivity_times_mean_free_path_along_best_axis_1e-16_ohm_m2": 14.2, "resistivity_times_mean_free_path_along_worst_axis_1e-16_ohm_m2": 50.2}, "structure": {"cell": {"a": 7.828, "b": 17.3, "c": 3.576}, "sites": [["Y", "2a", 0, 0, 0], ["Y", "4g", 0.1123, 0.4185, 0], ["Y", "4g", 0.2066, 0.208, 0], ["Pd", "4h", 0.0004, 0.6968, 0.5], ["Ga", "4h", 0.1105, 0.8447, 0.5], ["Ga", "4h", 0.2069, 0.5648, 0.5]], "relaxed_in": "r²SCAN", "starting_structure": "a guess, made by putting other elements into another crystal's structure, and relaxing or resizing it with learned potentials"}, "ground_state": {"method": "r²SCAN", "program": "dft", "energy_above_hull_meV_per_atom": 68, "magnetic_order": "none"}, "notes_on_the_results": {"notes": ["The plasma frequency is 3.84 eV along c, 2.39 along a and 1.69 along b, with a root mean square of 2.79. On their own k-mesh, these sums have 0.57 states per eV and atom at the Fermi level.", "The resistivity times λ is 14.2 × 10⁻¹⁶ Ω m² along c, 26.9 along a and 50.2 along b, with a harmonic mean of 23.5."]}, "run_times": {"this_property": ["r²SCAN single point with band energies, 7 runs (22 atoms, 108 k-points): from 29 s (bands at 45 k-points) to 96 s (bands at 320 k-points) on 16 vCPUs, summing to 7.6 min.", "BoltzTraP2, band interpolation and Boltzmann transport, 4 runs (22 atoms): from 2 s (15 bands, 45 irreducible k-points) to 4 s (16 bands, 567 irreducible k-points) on 4 vCPUs (AMD EPYC), summing to 14 s.", "Together these used 2.0 vCPU-hours."]}}